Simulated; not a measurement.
{"formula": "Ti15Si9C", "space_group": "P6_3mc", "property": "orbital make-up of the electronic states", "method": {"name": "r²SCAN, with Löwdin's projections of the states", "program": "our DFT code", "known_error": "In our tests on 61 crystals, our DFT code and VASP agreed within 0.05 eV on a centre and 1 point on a share nine times in ten, but another choice of orbitals often changes a share by 10 to 60% of itself, and typically moves a centre by 0.1 eV, or by 0.3 for an early metal's d and 0.7 for a metal's p."}, "notes": ["Our DFT code projects the states on free atoms' orbitals, made orthogonal by Löwdin's method, and our own script averages over energy, so counts and shares are approximate.", "A shell's centre is the mean energy of the middle 80% of its filled states, over all its element's atoms, and its marks are the means around their 10% and 90% points. Its count includes its share of the bonds, so a formally empty shell has one too.", "Energies are from the Fermi level, and states are counted down to −17 eV. A shell may have gaps between its marks, so its centre is a mean and needn't be a level. Weight in a distant band can pull a mark far out, and the centre too.", "Densities of states are of both spins, and are converged to about 5%, except beside narrow peaks and in dips. Those at the Fermi level are averaged over about 0.1 eV, so beside a steep edge they take in its tail.", "The rest of the states lies in shells that aren't named, such as most elements' outer s, or in no orbital, as between the atoms. Most metals' empty p shells aren't projected on, so their neighbours' counts and shares take in part of that weight."], "values": {"filled_shells": {"Ti 3d": {"electrons_per_atom": 3.0, "centre_eV": -1.72, "lower_mark_eV": -5.0, "upper_mark_eV": -0.3}, "Si 3p": {"electrons_per_atom": 3.2, "centre_eV": -3.0, "lower_mark_eV": -5.5, "upper_mark_eV": -1.4}, "C 2p": {"electrons_per_atom": 3.4, "centre_eV": -3.25, "lower_mark_eV": -4.9, "upper_mark_eV": -1.8}}, "states_at_the_fermi_level_per_eV_per_atom": 0.58, "mean_states_per_eV_per_atom_in_ranges_from_the_fermi_level": {"−1.5 to 0 eV": 0.77, "−0.3 to 0 eV": 0.65, "0 to 0.3 eV": 0.56, "0 to 1.5 eV": 0.64}, "shares_at_the_fermi_level_percent": {"Ti 3d": 89, "Si 3p": 5, "the rest": 6}, "states_at_the_fermi_level_per_eV_per_atom_of_its_element": {"Ti 3d": 0.86, "Si 3p": 0.078, "C 2p": 0.067}}, "structure": {"cell": {"a": 12.873, "c": 5.134}, "sites": [["Ti", "6c", 0.0825, 0.9175, 0], ["Ti", "6c", 0.2532, 0.7468, 0.4821], ["Ti", "6c", 0.4131, 0.5869, 0.0015], ["Ti", "12d", 0.0055, 0.3355, 0.243], ["Si", "6c", 0.1314, 0.8686, 0.5061], ["Si", "6c", 0.201, 0.799, 0.9738], ["Si", "6c", 0.4667, 0.5333, 0.4989], ["C", "2b", "1/3", "2/3", 0.2415]], "relaxed_in": "r²SCAN", "starting_structure": "a guess, made by putting other elements into another crystal's structure, and relaxing or resizing it with learned potentials"}, "ground_state": {"method": "r²SCAN", "program": "our DFT code", "energy_above_hull_meV_per_atom": 0, "magnetic_order": "none"}, "notes_on_the_results": {"notes": ["Within 1.5 eV of the Fermi level the density of states, per eV and atom and averaged over about 0.1 eV, is highest (0.97) at −1.40 eV. Within 1.5 eV of the Fermi level it is lowest (0.38) at +0.90 eV."]}, "run_times": {"this_property": ["Our DFT code, r²SCAN single point with density of states (50 atoms, 112 k-points, 468-point k-mesh for the density of states): 5.2 min on 16 vCPUs (AMD EPYC)."]}}